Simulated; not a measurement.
{"property": "how strain changes a point defect's energies", "host": "silicon", "formula": "Si", "defect": "Se on a site of Si paired with a vacancy of Si", "symbol": "Se_Si–v_Si", "method": "Plane-wave PAW DFT, in a supercell of 256 sites with one k-point away from Γ, Gaussian smearing of 0.01 eV and no symmetry, at 0 K and without vibrations, dispersion or spin–orbit coupling. Each charge starts from its own lowest site, structure and spin, which a search of many sites, rebonded shapes and random moves had found in r²SCAN and HSE06, without strain and with an older build. Other low shapes or spins were tried again here, and any that came lower was taken. HSE06 relaxed the atoms to 0.005 eV/Å without strain, and to 0.01 at each strain of the series. DD-r²SCAN and r²SCAN each moved the atoms again, without strain. Each method has its own lattice and elastic constants, and its cutoff's middle is 390 eV in HSE06, 450 eV in DD-r²SCAN and 450 eV in r²SCAN. DD-r²SCAN is a dielectric-dependent global hybrid on r²SCAN, whose 8.5% of exact exchange is the inverse of r²SCAN's optical permittivity. G₀W₀ gives only the slope of the host's gap, on r²SCAN's orbitals and lattice and among 6×6×6 k-points, and warned that its gap or screening isn't converged. Each relaxed cell was searched for lower electronic states, with an open shell's net spin held. A strained one starts from the unstrained structure and magnetic order, so another form may come lower under strain. Dipoles come from the stress less the perfect supercell's, averaged over the defect's own symmetry. Charged formation energies have Kumagai and Oba's correction, with r²SCAN's static permittivity and its slope in the strain. Their dipoles take the band edge's own slope, in place of the program's estimated offset.", "known_error": "Against measurements, and as a share of their mean size, HSE06 missed the volumes of 12 dopants in Si, Ge, GaAs and diamond by 20% on average, the pressure shifts of 16 levels in Si, Ge, GaAs and InP by 19%, and the traceless dipoles of 6 defects in Si and diamond by 26%, with every clear sign right. Most of those levels' shifts are largely the band's own. No other host was checked, and so no oxide or nitride.", "definitions": "Strain and stress are positive in tension. The conventional cell's a lies along x and its b in the plane of x and y, and tensors are listed as xx, yy, zz, yz, xz and xy. The elastic dipole is minus the formation energy's slope in the strain, with the atoms' chemical potentials fixed. The relaxation volume is that energy's slope in the pressure, where 1 Å³ is 6.24 meV/GPa. It's the crystal's change of volume at a fixed number of sites. An atom's listed neighbours are only its nearest, and may leave out bonds that are over about a tenth longer. So these volumes and the series leave out the new site that a vacancy's atom may take elsewhere, which its formation volume and enthalpy would include. A charged defect's values depend on where its electrons go, and have the Fermi level tied to the valence band's top unless they name the conduction band. Where a strain splits either edge, dipoles and slopes take its mean, while the series takes the highest valence state and the lowest conduction one. Under biaxial strain the crystal is a film on the named plane with a free face, and under uniaxial stress a bar along the named direction with free sides, both by linear elasticity. Slopes are for the printed orientation under each equivalent plane or direction. The series takes at each sign the one that lowers the energy most, as if the defect could turn. Each charge is oriented and turned by itself, so the difference of two charges' printed slopes needn't be a level's.", "notes": ["At the charge 0: Another spin lay close in the search, so the spin is uncertain."], "host_crystal": {"space_group": "Fd-3m", "a_b_c_Å": {"HSE06": [5.439, 5.439, 5.439], "DD-r²SCAN": [5.438, 5.438, 5.438], "r²SCAN": [5.444, 5.444, 5.444]}, "volume_per_atom_Å3": {"HSE06": 20.11, "DD-r²SCAN": 20.1, "r²SCAN": 20.17}, "bulk_modulus_GPa": {"HSE06": 98, "DD-r²SCAN": 99, "r²SCAN": 97}, "elastic_constants_in_HSE06_GPa": {"C11": 169, "C12": 63, "C44": 81}, "band_gap_eV": {"HSE06": 1.14, "DD-r²SCAN": 1.13, "r²SCAN": 0.77}, "gap_under_pressure_meV_per_GPa": {"HSE06": -17.8, "DD-r²SCAN": -17.0, "r²SCAN": -17.7, "G₀W₀": -15.4}, "dipole_to_add_per_unit_charge_for_the_conduction_band_in_HSE06_eV": [-1.7, -1.7, -1.7, 0.0, 0.0, 0.0]}, "states": [{"charge": 1, "net_spin_μB": 1, "structure_in_HSE06": {"point_group_within_0.04_Å": "m", "in_words": "One Se has 3 Si at 2.42 to 2.44 Å, and lies on a site of Si, which in the perfect crystal has 4 neighbours at a mean 2.35 Å. A site of Si, which in the perfect crystal has 4 neighbours at a mean 2.35 Å, is empty, with 2 Si at 2.01 Å, 1 Se at 2.36 Å and 1 Si at 2.40 Å from its middle. The host's other largest moves are Si by 0.46 Å and Si by 0.46 Å. The largest moments, in μB, are 0.46 on Si.", "nearest_atoms_Å": ["Se -0.68 -0.68 0.69", "Si -0.33 1.74 -2.07", "Si 1.74 -0.33 -2.07", "Si 2.08 2.08 0.68", "Si -2.10 0.67 2.12", "Si 0.67 -2.10 2.12", "Si -2.10 -2.10 -0.68"]}, "Bader_charges_and_volumes_in_HSE06": "Se -1.09 e and 30.7 Å³", "elastic_dipole_eV": {"HSE06": [-10.1, -10.1, -1.0, -2.4, -2.4, 10.5], "DD-r²SCAN": [-9.3, -9.3, -0.4, -2.3, -2.3, 10.1], "r²SCAN": [-8.7, -8.7, -0.5, -2.3, -2.3, 9.6]}, "relaxation_volume_Å3": {"HSE06": -11.6, "DD-r²SCAN": -10.3, "r²SCAN": -9.9}, "relaxation_volume_with_the_Fermi_level_at_the_conduction_band_Å3": {"HSE06": -14.4, "DD-r²SCAN": -13.0, "r²SCAN": -12.7}, "slopes_of_the_formation_energy": {"meV_per_%_of_biaxial_strain": {"(0 0 1)": {"HSE06": 195, "DD-r²SCAN": 183, "r²SCAN": 170}, "(0 1 0), (1 0 0)": {"HSE06": 36, "DD-r²SCAN": 29, "r²SCAN": 28}}, "meV_per_%_of_strain_under_uniaxial_stress": {"[1 1 0]": {"HSE06": -21, "DD-r²SCAN": -22, "r²SCAN": -22}, "[1 -1 0]": {"HSE06": 203, "DD-r²SCAN": 193, "r²SCAN": 182}, "[1 0 -1], [0 1 -1]": {"HSE06": -8, "DD-r²SCAN": -11, "r²SCAN": -11}, "[0 1 1], [1 0 1]": {"HSE06": 42, "DD-r²SCAN": 38, "r²SCAN": 38}}}}, {"charge": 0, "net_spin_μB": 2, "structure_in_HSE06": {"point_group_within_0.04_Å": "3m", "in_words": "One Se has 3 Si at 2.43 Å, and lies on a site of Si, which in the perfect crystal has 4 neighbours at a mean 2.35 Å. A site of Si, which in the perfect crystal has 4 neighbours at a mean 2.35 Å, is empty, with 3 Si at 2.14 Å and 1 Se at 2.33 Å from its middle. The largest moments, in μB, are 0.34 on Si, 0.34 on Si and 0.34 on Si.", "nearest_atoms_Å": ["Se -0.67 -0.67 0.67", "Si -0.50 1.94 -1.94", "Si 1.94 1.93 0.50", "Si 1.94 -0.50 -1.93", "Si -2.10 0.67 2.10", "Si -2.10 -2.10 -0.67", "Si 0.67 -2.10 2.10"]}, "Bader_charges_and_volumes_in_HSE06": "Se -1.07 e and 30.2 Å³", "elastic_dipole_eV": {"HSE06": [-6.2, -6.2, -6.2, -3.2, -3.2, 3.2], "DD-r²SCAN": [-5.8, -5.8, -5.8, -3.1, -3.1, 3.1], "r²SCAN": [-5.7, -5.7, -5.7, -3.0, -3.0, 3.0]}, "relaxation_volume_Å3": {"HSE06": -10.2, "DD-r²SCAN": -9.5, "r²SCAN": -9.5}, "slopes_of_the_formation_energy": {"meV_per_%_of_biaxial_strain": {"(0 0 1), (0 1 0), (1 0 0)": {"HSE06": 78, "DD-r²SCAN": 74, "r²SCAN": 72}}, "meV_per_%_of_strain_under_uniaxial_stress": {"[1 1 0], [1 0 -1], [0 1 -1]": {"HSE06": 3, "DD-r²SCAN": 2, "r²SCAN": 2}, "[1 -1 0], [0 1 1], [1 0 1]": {"HSE06": 70, "DD-r²SCAN": 68, "r²SCAN": 66}}}}, {"charge": -1, "net_spin_μB": 1, "structure_in_HSE06": {"point_group_within_0.04_Å": "m", "in_words": "One Se has 3 Si at 2.43 Å, and lies on a site of Si, which in the perfect crystal has 4 neighbours at a mean 2.35 Å. A site of Si, which in the perfect crystal has 4 neighbours at a mean 2.35 Å, is empty, with 3 Si at 1.99 to 2.07 Å and 1 Se at 2.31 Å from its middle. The host's other largest moves are Si by 0.41 Å and Si by 0.41 Å. The largest moments, in μB, are 0.22 on Si and 0.21 on Si.", "nearest_atoms_Å": ["Se -0.67 0.67 -0.67", "Si 1.94 -1.75 -0.40", "Si 1.95 0.40 1.75", "Si -0.52 -1.87 1.86", "Si -2.11 2.09 0.67", "Si -2.11 -0.67 -2.09", "Si 0.67 2.10 -2.10"]}, "Bader_charges_and_volumes_in_HSE06": "Se -1.06 e and 29.5 Å³", "elastic_dipole_eV": {"HSE06": [-5.9, -10.9, -10.9, -6.1, 0.4, -0.4], "DD-r²SCAN": [-5.2, -10.2, -10.2, -6.0, 0.3, -0.3], "r²SCAN": [-5.0, -9.9, -9.9, -5.8, 0.3, -0.3]}, "relaxation_volume_Å3": {"HSE06": -15.1, "DD-r²SCAN": -13.8, "r²SCAN": -13.7}, "relaxation_volume_with_the_Fermi_level_at_the_conduction_band_Å3": {"HSE06": -12.2, "DD-r²SCAN": -11.1, "r²SCAN": -10.9}, "slopes_of_the_formation_energy": {"meV_per_%_of_biaxial_strain": {"(0 0 1), (0 1 0)": {"HSE06": 87, "DD-r²SCAN": 79, "r²SCAN": 77}, "(1 0 0)": {"HSE06": 174, "DD-r²SCAN": 165, "r²SCAN": 162}}, "meV_per_%_of_strain_under_uniaxial_stress": {"[1 1 0], [1 0 -1]": {"HSE06": 44, "DD-r²SCAN": 40, "r²SCAN": 40}, "[1 -1 0], [1 0 1]": {"HSE06": 37, "DD-r²SCAN": 34, "r²SCAN": 32}, "[0 1 1]": {"HSE06": 147, "DD-r²SCAN": 141, "r²SCAN": 137}, "[0 1 -1]": {"HSE06": 16, "DD-r²SCAN": 14, "r²SCAN": 14}}}}], "levels": [{"transition": "(+1/0)", "above_the_valence_band_eV": {"HSE06": 0.57, "DD-r²SCAN": 0.51, "r²SCAN": 0.33}, "growth_of_its_distance_from_the_valence_band_meV_per_GPa": {"HSE06": 9, "DD-r²SCAN": 5, "r²SCAN": 3}, "growth_of_its_distance_from_the_conduction_band_meV_per_GPa": {"HSE06": -27, "DD-r²SCAN": -22, "r²SCAN": -20}}, {"transition": "(0/-1)", "notes": ["In r²SCAN it lies outside the gap."], "above_the_valence_band_eV": {"HSE06": 1.03, "DD-r²SCAN": 1.05, "r²SCAN": 0.83}, "growth_of_its_distance_from_the_valence_band_meV_per_GPa": {"HSE06": -31, "DD-r²SCAN": -27, "r²SCAN": -27}, "growth_of_its_distance_from_the_conduction_band_meV_per_GPa": {"HSE06": 13, "DD-r²SCAN": 10, "r²SCAN": 9}}], "agreement_of_the_methods": "Each of the defect's volumes and slopes has 3 methods. Of the 23 that aren't close to zero, they agree on every sign, and their range is a median 11% of the largest size. They agree on the order of the charges' volumes.", "series_in_HSE06": {"hydrostatic_pressure": {"volume_change_%": [-1.5, 0.0, 1.5], "pressure_GPa": [1.52, 0.0, -1.42], "band_gap_eV": [1.109, 1.136, 1.162], "charge_+1": {"change_in_formation_energy_meV": [-118, 0, 92], "the_same_at_the_conduction_band_meV": [-145, 0, 118], "mean_distance_from_Se_to_its_3_nearest_Si_Å": [2.417, 2.427, 2.437], "mean_distance_from_an_empty_site_of_Si_to_its_neighbours_Å": [2.154, 2.198, 2.244]}, "charge_0": {"change_in_formation_energy_meV": [-107, 0, 80], "mean_distance_from_Se_to_its_3_nearest_Si_Å": [2.416, 2.427, 2.438], "mean_distance_from_an_empty_site_of_Si_to_its_neighbours_Å": [2.135, 2.184, 2.232]}, "charge_-1": {"change_in_formation_energy_meV": [-154, 0, 124], "mean_distance_from_Se_to_its_3_nearest_Si_Å": [2.417, 2.427, 2.437], "mean_distance_from_an_empty_site_of_Si_to_its_neighbours_Å": [2.045, 2.088, 2.133]}, "(+1/0)_above_the_valence_band_eV": [0.585, 0.574, 0.562], "(0/-1)_above_the_valence_band_eV": [0.986, 1.033, 1.077]}, "biaxial_strain_on_(0 0 1)_unless_another_is_named": {"strain_%": [-2.0, -1.0, 0.0, 1.0, 2.0], "stress_GPa": [-3.92, -1.9, 0.0, 1.8, 3.49], "volume_change_per_unit_strain": 1.26, "band_gap_eV": [0.89, 1.015, 1.136, 0.965, 0.799], "rise_of_the_valence_top_beyond_its_mean_slope_meV": [97, 46, 0, 86, 169], "what_spin–orbit_coupling_would_add_to_that_rise_meV": [0, 0, 0, -14, -16], "charge_+1": {"plane": ["(0 0 1)", "(0 0 1)", null, "(0 1 0)", "(0 1 0)"], "change_in_formation_energy_meV": [-386, -172, 0, 104, 175], "the_same_at_the_conduction_band_meV": [-632, -293, 0, -67, -162], "mean_distance_from_Se_to_its_3_nearest_Si_Å": [2.412, 2.419, 2.427, 2.436, 2.446], "mean_distance_from_an_empty_site_of_Si_to_its_neighbours_Å": [2.141, 2.167, 2.198, 2.236, 2.277]}, "charge_0": {"change_in_formation_energy_meV": [-250, -101, 0, 57, 76], "mean_distance_from_Se_to_its_3_nearest_Si_Å": [2.411, 2.419, 2.427, 2.436, 2.446], "mean_distance_from_an_empty_site_of_Si_to_its_neighbours_Å": [2.11, 2.145, 2.184, 2.226, 2.268]}, "charge_-1": {"plane": ["(1 0 0)", "(1 0 0)", null, "(0 0 1)", "(0 0 1)"], "change_in_formation_energy_meV": [-524, -241, 0, -25, -91], "mean_distance_from_Se_to_its_3_nearest_Si_Å": [2.411, 2.419, 2.427, 2.436, 2.445], "mean_distance_from_an_empty_site_of_Si_to_its_neighbours_Å": [2.026, 2.055, 2.088, 2.125, 2.162]}, "(+1/0)_above_the_valence_band_eV": [0.709, 0.645, 0.574, 0.527, 0.475], "(0/-1)_above_the_valence_band_eV": [0.759, 0.893, 1.033, 0.951, 0.866], "notes": ["At +2%, (0/-1) lies in the conduction band, so the charge -1 isn't stable in the gap there, though the supercell holds it."]}, "uniaxial_stress_along_[1 1 0]_unless_another_is_named": {"strain_%": [-1.0, 0.0, 1.0], "stress_GPa": [-1.76, 0.0, 1.7], "volume_change_per_unit_strain": 0.59, "band_gap_eV": [1.027, 1.136, 1.048], "rise_of_the_valence_top_beyond_its_mean_slope_meV": [74, 0, 40], "what_spin–orbit_coupling_would_add_to_that_rise_meV": [-13, 0, -5], "charge_+1": {"direction": ["[1 -1 0]", null, "[1 1 0]"], "change_in_formation_energy_meV": [-140, 0, 11], "the_same_at_the_conduction_band_meV": [-249, 0, -77], "mean_distance_from_Se_to_its_3_nearest_Si_Å": [2.421, 2.427, 2.428], "mean_distance_from_an_empty_site_of_Si_to_its_neighbours_Å": [2.184, 2.198, 2.215]}, "charge_0": {"direction": ["[1 -1 0]", null, "[1 1 0]"], "change_in_formation_energy_meV": [-81, 0, -3], "mean_distance_from_Se_to_its_3_nearest_Si_Å": [2.42, 2.427, 2.428], "mean_distance_from_an_empty_site_of_Si_to_its_neighbours_Å": [2.163, 2.184, 2.201]}, "charge_-1": {"direction": ["[0 1 1]", null, "[0 1 -1]"], "change_in_formation_energy_meV": [-231, 0, -31], "mean_distance_from_Se_to_its_3_nearest_Si_Å": [2.421, 2.427, 2.428], "mean_distance_from_an_empty_site_of_Si_to_its_neighbours_Å": [2.07, 2.088, 2.103]}, "(+1/0)_above_the_valence_band_eV": [0.633, 0.574, 0.559], "(0/-1)_above_the_valence_band_eV": [0.883, 1.033, 1.005]}}, "run_times": ["r²SCAN relaxation and search for lower states of the perfect supercell, in the DFT code (256 atoms): 158 s on 16 vCPUs (AMD EPYC).", "r²SCAN relaxation, in the DFT code, 7 runs (255 atoms): 226 to 1,075 s each on 8 vCPUs (AMD EPYC 9755).", "HSE06 relaxation and search for lower states of the perfect supercell, in the DFT code (256 atoms): 30 s on one H200.", "HSE06 relaxation and search for lower states, in the DFT code, 3 runs (255 atoms): 41 to 48 s each on one H100.", "HSE06 relaxations and searches for lower states under strain of the perfect supercell, in the DFT code, 3 runs (256 atoms): 59 to 105 s each on one H100.", "HSE06 relaxations and searches for lower states under strain of the perfect supercell, in the DFT code, 5 runs (256 atoms): 60 to 110 s each on one H200.", "HSE06 relaxations and searches for lower states under strain, in the DFT code, 3 runs (255 atoms): 271 to 297 s each on one H100.", "HSE06 relaxation, in the DFT code, 2 runs (255 atoms): 15 to 19 s each on one H100.", "DD-r²SCAN relaxation and search for lower states of the perfect supercell, in the DFT code (256 atoms): 47 s on one H200.", "DD-r²SCAN relaxation and search for lower states, in the DFT code, 3 runs (255 atoms): 56 to 65 s each on one H100.", "r²SCAN relaxation and search for lower states, in the DFT code, 3 runs (255 atoms): 470 to 737 s each on 16 vCPUs (AMD EPYC 9755, Intel Xeon 6975P-C, Intel Xeon Platinum 8488C)."]}